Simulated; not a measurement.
{"reaction": "PtHCl(CO)2 + AlH3 → PtH2(CO)2 + AlH2Cl", "what": "Exchange of ligands in the gas: Cl on Pt changes places with H on the Al of AlH3.", "about": "One reaction of two uncharged molecules in the gas. The first is a precursor for atomic layer or chemical vapour deposition, a fragment of one or the product of its earlier exchanges, and the other a co-reactant, etchant, by-product or radical that it may meet. Such reactions run where doses overlap, and are only analogues of those on a surface. The reaction was listed by rule, so the same pair may react faster in another way, and its molecules may never have been made. Each is taken as a monomer, though some, such as BH3 and many of Al's, dimerise. Formulas show which atoms are joined, and no multiple bonds.", "method": {"program": "PySCF 2.15.1, in Gaussian basis sets with density fitting. Elements beyond Kr have scalar-relativistic core potentials, and lighter ones no relativity.", "search": "The learned potential OrbMol-v2 searched each molecule's shapes, conformers and spins. It sought the path from random guesses with the bonds half made, and by drawing the free molecules together, and followed each saddle down on both sides. Isomers of one complex are taken to interconvert freely.", "structures": "The lowest few forms of each molecule and the lowest path's saddles were relaxed in ωB97X-D3(BJ), in def2-TZVP with def2-SVP on C and H. So were that path's intermediates, and the reactants' complex and the deepest one where the potential binds them by over 34 kJ/mol, in one whole spin. That functional also gave the harmonic vibrations (by finite differences), the dipoles, the Mayer bond orders and the Hirshfeld charges, whose free atoms are spherical, spin-restricted Hartree–Fock ones.", "energies": "Single points on those structures in def2-TZVPD, with no counterpoise correction. ωB97M-V is the main method, and each molecule has the spin that is lowest in it. Open shells are unrestricted, and so is a singlet saddle, pair's complex or molecule with a partly filled d shell, where ωB97X-D3(BJ) finds that lower. Those states were tested for stability only in that functional, from which the others start. The d⁰ molecules of Cr, Ru and Os were tested too, unless a doubt says otherwise, but are taken as open shells only where all four functionals prefer that by 8 kJ/mol or more, since exact exchange favours it. Other singlet molecules are restricted and untested. r²SCAN has no exact exchange, and usually puts barriers too low. Spin–orbit coupling is left out, but for the levels of free O, OH and halogen atoms, which are from separate first-order PBE0 runs in our DFT code.", "CCSD(T)": "On restricted Hartree–Fock orbitals with a frozen core, in def2-TZVPP, plus MP2's change on going to def2-QZVPP. It isn't extrapolated to a complete basis. Transition metals' outer s and p shells, and the d shells of Ga to Br and In to I, are correlated in these valence bases with no counterpoise correction, which overbinds their saddles and complexes (by up to 26 kJ/mol, or 39%, in a few tests in MP2).", "thermal_terms": "Ideal gases at 1 bar, of rigid rotors with unscaled harmonic vibrations, each in one conformer. The entropy of modes under about 100 cm⁻¹ is damped by Grimme's formula. All the methods share these terms.", "rates": "Transition-state theory from the free reactants over each saddle, with Eckart's tunnelling. That is in series with their meeting, as hard spheres 5 Å across, and with the products' parting, by detailed balance with such a meeting (or for a single product, with its falling apart at kT/h). They're forward rates, in the limit of high pressure, with any complex in a steady state. An error of 10 kJ/mol changes one eightfold at 300 °C. The shared entropies' error can be tenfold too, and isn't in the spread."}, "known_errors": ["Against measurements on small molecules, ωB97M-V missed three of our five marks. Its reaction enthalpies are off by 7 kJ/mol on average (8%) in 27 cases with no transition metal, which passed, and by 20 (24%) in 14 with one, which missed. Its 16 rates of abstraction are off threefold on average, which passed. Its 12 other rates are off twentyfold, and their changes between like cases by 106%, which missed. The worst are its only two of transition metals: Ti(NMe2)4 with NH3 is ten million times too slow, for no known reason, and Fe(CO)4 with H2, which changes spin, 20,000 times too fast. Its 20 activation energies are off by 7 kJ/mol (42%), which missed. In that order CCSD(T), which lacks that Ti case, is off by 6%, 16%, elevenfold, eightfold and 21%. Four more cases have no calculated rate. Nearly all the rates are of silanes and germanes, and none is of Mo, W, Ru, Rh or Ir, nor of an exchange between centres, a silylation, an addition to an oxo or a transfer of O.", "In 47 random cases with a rate, most of them small, a separate search from other random starts gave one over ten times higher in 1 (2%), by 300,000 times, and over ten times lower in 2.", "DFT refines only the potential's lowest saddle for a stage, unless that fails. "], "molecules": {"PtHCl(CO)2": {"spin": "singlet", "reacting_bonds": ["Pt–Cl 2.29 Å, order 0.80"], "charges_e": ["Pt +0.22"], "dipole_D": 4.23, "symmetry_number": 1}, "AlH3": {"spin": "singlet", "reacting_bonds": ["Al–H 1.59 Å, order 0.95"], "charges_e": ["Al +0.49"], "dipole_D": 0.0, "symmetry_number": 6}, "PtH2(CO)2": {"spin": "singlet", "reacting_bonds": ["Pt–H 1.60 Å, order 0.85"], "charges_e": ["Pt +0.11"], "dipole_D": 2.02, "symmetry_number": 2}, "AlH2Cl": {"spin": "singlet", "reacting_bonds": ["Al–Cl 2.10 Å, order 1.18"], "charges_e": ["Al +0.52"], "dipole_D": 1.3, "symmetry_number": 2}}, "reaction_enthalpy_at_298_K_kJ_mol": {"ωB97M-V": -121.4, "PW6B95-D3(BJ)": -117.7, "PBE0-D3(BJ)": -119.5, "r²SCAN-D4": -122.1, "CCSD(T)": -119.1, "range": "4.4 kJ/mol, 4% of their mean size", "signs": "agree"}, "of_which_zero_point_kJ_mol": 4.4, "reaction_entropy_at_298_K_J_mol_K": 10.9, "ωB97M-V_reaction_free_energy_at_1_bar_kJ_mol": {"100 °C": -125.8, "200 °C": -127.4, "300 °C": -129.0, "400 °C": -130.6}, "paths": [{"whole_spin": "singlet", "tries": 64, "path": "The lowest found. A lower one may exist.", "stages": [{"no_barrier": "On the potential the free reactants can fall together into the products' complex with no barrier. ωB97X-D3(BJ) single points at 21 places on that approach, from +1 to -193 kJ/mol over those molecules in their lowest spins, show none over 4 kJ/mol, though one between two of them wouldn't show, and that functional and basis tend to bind more than ωB97M-V does."}], "lowest_complexes_found": [{"what": "the products' complex", "enthalpy_over_the_free_reactants_at_298_K_kJ_mol": {"ωB97M-V": -186.4, "PW6B95-D3(BJ)": -181.7, "PBE0-D3(BJ)": -195.1, "r²SCAN-D4": -198.0, "range": "16.3 kJ/mol, 9% of their mean size", "signs": "agree"}, "entropy_at_298_K_J_mol_K": -154.0, "parting": ["Pt–Cl 3.89 Å, order 0.00", "Al–H 1.83 Å, order 0.44"], "forming": ["Pt–H 1.76 Å, order 0.46", "Al–Cl 2.11 Å, order 1.13"], "other_bonds_between_the_two": ["Pt–Al 2.49 Å, order 0.44", "Pt–H 1.76 Å, order 0.45"], "charge_on_the_first_reactants_atoms_e": 0.02}]}], "rates": {"no_saddle": "The methods enter only by the reaction's free energy, so their agreement says nothing of the rate's error.", "°C": [100, 200, 300, 400], "log10_rate_constant_cm3_per_molecule_and_s": {"hard spheres": [-9.4, -9.3, -9.3, -9.2]}, "ωB97M-V_log10_chance_per_collision": [0.0, 0.0, 0.0, 0.0], "ωB97M-V_limited_at_300_°C_by": "the reactants' meeting, so this is only a ceiling, and the need to line up can make the real rate far lower"}, "run_times": ["search over shapes, conformers and spins, with the learned potential OrbMol-v2, 4 runs (4 to 7 atoms): 13 to 26 s each on 4 vCPUs (Intel Xeon).", "ωB97X-D3(BJ) relaxations and vibrations, and single points in four functionals, in PySCF, 2 runs (7 atoms): 973 to 1,586 s each on 16 vCPUs (AMD EPYC).", "ωB97X-D3(BJ) relaxations and vibrations, and single points in four functionals, in PySCF, 2 runs (4 atoms): 15 to 25 s each on 4 vCPUs (AMD EPYC).", "search for a reaction's path, with the learned potential OrbMol-v2 (11 atoms): 130 s on 16 vCPUs (Intel Xeon).", "ωB97X-D3(BJ) single points along a path, in PySCF (11 atoms): 612 s on 8 vCPUs (Intel Xeon).", "ωB97X-D3(BJ) relaxation of a complex, its vibrations, and single points in four functionals, in PySCF (11 atoms): 1,293 s on 8 vCPUs (Intel Xeon).", "CCSD(T) in a triple-zeta basis, and MP2 in that and a quadruple-zeta one, in PySCF, 2 runs (7 atoms): 341 to 434 s each on 8 vCPUs (AMD EPYC).", "CCSD(T) in a triple-zeta basis, and MP2 in that and a quadruple-zeta one, in PySCF, 2 runs (4 atoms): 7 to 17 s each on 4 vCPUs (AMD EPYC)."]}